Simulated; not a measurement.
{"material": "P-4m2 InGaP₂(112) [zincblende (110)] on Cmcm InI(111)", "family": "junctions of semiconductors and insulators", "design": {"substrate": "InI", "film": "InGaP2", "fit": 1}, "method": "One abrupt interface between two stoichiometric slabs in vacuum, at 0 K, with the film strained to the substrate. Indices are on the axes of each space group's standard setting. Each crystal was relaxed beforehand in r²SCAN+rVV10 in VASP. The learned potential PET-MAD ranked its faces and endings, and with D3 chose the arrangement, and but for magnetic metals and some other magnets set the film's thinning and inner displacements and each slab's far face, which DFT holds as they are. r²SCAN+rVV10 in our DFT code (PAW, 480 eV, dipole correction) relaxed up to 6 Å on each side of the interface, and the same atoms of each slab alone, for up to three pairs of endings. The values are those of the pair with the highest work of separation less the cost of its two cuts, which is the potential's less what the bare slabs gain in DFT. Band edges are those of the unstrained bulk crystals in HSE06, plus any spin–orbit shift from r²SCAN in VASP, lined up by the atoms' potentials in each slab's middle, and followed to the interface along any field there.", "check_against_measurements": {"summary": "The valence offsets were compared with published measurements on 103 pairs, whatever face was measured, and the conduction offsets on 40, many of them derived from measured gaps. They were 0.91 and 0.93 eV off (root mean square). Half of the valence offsets were within 0.38 eV, but 19 missed by over 1 eV, and the worst by 3.9 eV. Sorted afterwards, those with a face that is said to be made neutral by a partly filled plane, or with a warning of a field, did no better than predicting no change, and those with a gap of over 6 eV were about 1.2 eV off. The work and the dipole are unchecked. About a fifth of the library was added after this comparison: most of its magnets, ordered alloys and semimetals, every crystal of over 24 atoms, and those with Pr, Nd or a noble gas.", "properties": {"valence offset": {"bar": "missed, with a mean error in a change of 0.92 eV, against a bar of 0.35 and 1.76 for predicting no change", "least_change_taken_as_resolved": "0.95 eV"}, "conduction offset": {"bar": "missed, with a mean error in a change of 0.70 eV, against a bar of 0.35 and 1.42 for predicting no change", "least_change_taken_as_resolved": "0.95 eV"}}}, "known_limit": "Our DFT code often warns that a k-mesh, which is shifted off Γ, lacks the crystal's symmetry. For 107 bulk crystals with that warning, the HSE06 gaps were within 0.1 eV of VASP's. Its effect on the slabs is untested.", "warnings": ["InGaP₂ is a small ordered cell, which stands for a crystal whose mixed atoms are usually disordered. Its gap and band edges may differ from a random one's by a few tenths of an eV.", "Nothing tests how far the two crystals would react in time, or whether this interface could be grown. Other faces, endings or oxygen contents can give very different values."], "caution": "Some of these results are doubtful; see the notes after them.", "substrate": {"formula": "InI", "space_group": "Cmcm", "lattice_lengths_A": [4.852, 12.628, 4.711], "face": "(111)", "cells_in_the_ending": 1, "outer_planes_before_relaxing": "InI, InI at 0.9 Å", "on_the_relaxed_bare_face": "each element's outermost atom lies at a depth of 0.0 Å for In and 0.0 Å for I", "hse06_gap_eV": 1.42, "r2scan_rvv10_gap_without_spin_orbit_coupling_eV": 1.26, "spin_orbit_coupling_included": true, "bare_ionisation_energy_eV": 4.91, "bare_electron_affinity_eV": 3.49}, "film": {"formula": "InGaP2", "space_group": "P-4m2", "lattice_lengths_A": [3.985, 3.985, 5.709], "face": "(112)", "cells_in_the_ending": 1, "outer_planes_before_relaxing": "InGaP₂, InGaP₂ at 2.1 Å", "on_the_relaxed_bare_face": "each element's outermost atom lies at a depth of 0.0 Å for P, 0.6 Å for In and 0.7 Å for Ga", "note": "The lattice lengths are the unstrained crystal's, and the bare levels the strained film's.", "hse06_gap_eV": 1.78, "r2scan_rvv10_gap_without_spin_orbit_coupling_eV": 1.39, "spin_orbit_coupling_included": true, "bare_ionisation_energy_eV": 5.53, "bare_electron_affinity_eV": 3.75}, "fit": "2 cells of InGaP₂(112) on 2 of InI(111), with [11-1] along [11-2], in 88.4 Å² and 144 atoms; the film is strained by +2.8% and −4.8% in the plane and +1.5% along its normal", "values": {"valence_offset_eV": -0.34, "conduction_offset_eV": 0.03, "work_of_separation_J_per_m2": 0.66, "shortest_distance_across_A": 2.74, "interface_dipole_eV": 0.29, "alignment": "between types I and II, as the two conduction edges are nearly level"}, "standard_errors": {}, "definitions": {"valence_offset_eV": "The film's valence edge less the substrate's.", "conduction_offset_eV": "The film's conduction edge less the substrate's.", "work_of_separation_J_per_m2": "The energy to part the interface into two relaxed slabs, with the film still strained.", "shortest_distance_across_A": "The shortest distance between an atom of the substrate and one of the film.", "interface_dipole_eV": "How far joining raises the film's levels against the substrate's, from where a common vacuum level puts them."}, "search": ["the learned potential PET-MAD, with D3's dispersion, relaxed 32 placings, and has a work of separation of 0.65 J/m² for this one", "InI ends, before relaxing and in one cell of its face, in InI, InI at 0.9 Å", "InGaP₂ ends, before relaxing and in one cell of its face, in InGaP₂, InGaP₂ at 2.1 Å", "InGaP₂'s indices are on its ordered cell's axes, and its (112) is the (110) face of its parent zincblende"], "other_endings": [], "bonding": "shortest distance across 2.74 Å (Ga–I, the film's atom first); contacts within 1.17 times their covalent radii and 0.7 Å of both atoms' shortest: Ga–I 2.3 per nm² at 2.74–2.79 Å, P–In 4.5 per nm² at 2.75–2.86 Å, In–I 2.3 per nm² at 2.88–2.93 Å", "structure": {"cell_A": [[5.022, 6.536, 0.0], [-8.503, 6.536, 0.0], [0.0, 0.0, 57.6]], "symbols": "In I I In In I I In In I I In In I I In In I I In In I I In In I I In In I I In In I I In In I I In In I I In In I I In In I I In In I I In P In Ga P P In Ga P P In Ga P P In Ga P P In Ga P P In Ga P P In Ga P P In Ga P P In Ga P P In Ga P P In Ga P P In Ga P P In Ga P P In Ga P P In Ga P P In Ga P P In Ga P P In Ga P P In Ga P P In Ga P P In Ga P P In Ga P", "substrate_atoms": 56, "positions_from_the_learned_potential_A": [[-6.55, 6.62, 7.16], [-3.31, 7.2, 7.19], [1.82, 3.26, 7.88], [-3.23, 10.21, 8.11], [3.58, 5.82, 10.15], [0.2, 6.41, 10.41], [-3.16, 8.91, 11.1], [1.99, 3.03, 11.21], [0.42, 4.93, 13.55], [3.8, 5.5, 13.7], [-6.34, 8.03, 14.38], [-2.96, 8.6, 14.53], [-4.6, 10.59, 16.81], [0.52, 4.62, 16.96], [-2.86, 7.16, 17.64], [-6.24, 7.72, 17.79], [0.62, 3.18, 20.08], [-4.5, 10.29, 20.23], [0.62, 6.28, 20.91], [-2.76, 6.85, 21.06], [-4.41, 8.84, 23.33], [0.81, 2.84, 23.52], [4.17, 5.47, 23.93], [0.68, 5.88, 24.31], [-4.9, 8.07, 26.91], [-1.28, 7.95, 27.34], [2.97, 4.66, 27.43], [-2.3, 11.38, 27.04], [0.21, 6.62, 7.16], [3.45, 7.2, 7.19], [0.08, 9.8, 7.88], [-1.49, 3.67, 8.11], [-3.18, 5.82, 10.15], [-6.56, 6.41, 10.41], [-1.42, 2.37, 11.1], [0.25, 9.57, 11.21], [-6.34, 4.93, 13.55], [-2.96, 5.5, 13.7], [0.42, 8.03, 14.38], [-1.22, 2.06, 14.53], [-2.86, 4.06, 16.81], [-1.22, 11.16, 16.96], [3.9, 7.16, 17.64], [0.52, 7.72, 17.79], [-1.12, 9.72, 20.08], [-2.76, 3.75, 20.23], [-6.14, 6.28, 20.91], [4.0, 6.85, 21.06], [-2.67, 2.3, 23.32], [-0.93, 9.38, 23.48], [-2.61, 5.44, 23.98], [-6.09, 5.9, 24.29], [1.98, 8.19, 26.87], [0.41, 1.45, 27.54], [-3.85, 4.74, 27.6], [-0.67, 4.79, 27.06], [1.96, 7.61, 50.44], [-5.14, 5.46, 49.81], [-2.68, 8.68, 49.73], [-0.57, 4.65, 50.29], [-1.33, 7.59, 48.17], [1.04, 8.48, 48.21], [-1.47, 5.22, 48.15], [-3.72, 4.46, 48.01], [-0.45, 4.34, 46.17], [-2.34, 8.53, 46.05], [-4.85, 5.23, 46.06], [2.15, 7.77, 46.02], [-3.81, 4.35, 44.13], [-1.45, 5.25, 44.04], [1.07, 8.51, 44.04], [-1.19, 7.76, 43.96], [2.1, 7.64, 42.09], [-4.81, 5.27, 42.01], [-2.29, 8.53, 42.01], [-0.3, 4.52, 41.92], [-1.26, 7.66, 40.05], [1.1, 8.56, 39.97], [-1.41, 5.28, 39.97], [-3.67, 4.54, 39.89], [-0.38, 4.41, 38.02], [-2.27, 8.58, 37.94], [-4.77, 5.3, 37.93], [2.24, 7.83, 37.85], [-3.74, 4.43, 35.98], [-1.38, 5.34, 35.9], [1.14, 8.59, 35.9], [-1.12, 7.85, 35.82], [2.14, 7.73, 33.93], [-4.77, 5.35, 33.9], [-2.24, 8.62, 33.89], [-0.23, 4.59, 33.78], [-1.2, 7.72, 31.95], [1.15, 8.64, 31.78], [-1.35, 5.36, 31.85], [-3.59, 4.61, 31.8], [-0.47, 4.56, 29.79], [-2.36, 8.66, 29.96], [-4.82, 5.51, 30.04], [2.28, 7.91, 29.63], [-2.29, 10.88, 50.44], [-0.89, 2.19, 49.81], [1.57, 5.41, 49.73], [-4.82, 7.92, 50.29], [2.92, 4.32, 48.17], [-3.21, 11.75, 48.21], [-5.72, 8.48, 48.15], [0.53, 1.19, 48.01], [-4.7, 7.61, 46.17], [1.91, 5.26, 46.05], [-0.6, 1.96, 46.06], [-2.1, 11.04, 46.02], [0.44, 1.08, 44.13], [-5.7, 8.52, 44.04], [-3.18, 11.78, 44.04], [3.06, 4.49, 43.96], [-2.15, 10.91, 42.09], [-0.56, 2.0, 42.01], [1.96, 5.26, 42.01], [-4.55, 7.78, 41.92], [2.99, 4.39, 40.05], [-3.15, 11.83, 39.97], [-5.66, 8.55, 39.97], [0.58, 1.27, 39.89], [-4.63, 7.68, 38.02], [1.98, 5.31, 37.94], [-0.52, 2.04, 37.93], [-2.01, 11.09, 37.85], [0.51, 1.16, 35.98], [-5.63, 8.6, 35.9], [-3.11, 11.86, 35.9], [3.13, 4.58, 35.82], [-2.11, 10.99, 33.95], [-0.51, 2.08, 33.89], [2.01, 5.35, 33.89], [-4.5, 7.86, 33.76], [3.04, 4.46, 31.95], [-3.11, 11.89, 31.82], [-5.61, 8.64, 31.8], [0.66, 1.33, 31.78], [-4.73, 7.84, 29.74], [1.88, 5.43, 29.98], [-0.58, 2.22, 30.02], [-1.95, 11.14, 29.72]], "relaxed_positions_A": [[-6.55, 6.62, 7.16], [-3.31, 7.2, 7.19], [1.82, 3.26, 7.88], [-3.23, 10.21, 8.11], [3.58, 5.82, 10.15], [0.2, 6.41, 10.41], [-3.16, 8.91, 11.1], [1.99, 3.03, 11.21], [0.42, 4.93, 13.55], [3.8, 5.5, 13.7], [-6.34, 8.03, 14.38], [-2.96, 8.6, 14.53], [-4.6, 10.59, 16.81], [0.52, 4.62, 16.96], [-2.86, 7.16, 17.64], [-6.24, 7.72, 17.79], [0.62, 3.18, 20.08], [-4.5, 10.29, 20.23], [0.62, 6.28, 20.91], [-2.76, 6.85, 21.06], [-4.39, 8.89, 23.33], [0.79, 2.87, 23.55], [4.16, 5.49, 23.95], [0.67, 5.93, 24.24], [-4.89, 8.07, 26.89], [-1.2, 7.86, 27.41], [2.97, 4.62, 27.47], [-2.32, 11.33, 26.98], [0.21, 6.62, 7.16], [3.45, 7.2, 7.19], [0.08, 9.8, 7.88], [-1.49, 3.67, 8.11], [-3.18, 5.82, 10.15], [-6.56, 6.41, 10.41], [-1.42, 2.37, 11.1], [0.25, 9.57, 11.21], [-6.34, 4.93, 13.55], [-2.96, 5.5, 13.7], [0.42, 8.03, 14.38], [-1.22, 2.06, 14.53], [-2.86, 4.06, 16.81], [-1.22, 11.16, 16.96], [3.9, 7.16, 17.64], [0.52, 7.72, 17.79], [-1.12, 9.72, 20.08], [-2.76, 3.75, 20.23], [-6.14, 6.28, 20.91], [4.0, 6.85, 21.06], [-2.66, 2.35, 23.34], [-0.95, 9.42, 23.52], [-2.62, 5.47, 24.0], [-6.1, 5.96, 24.23], [2.0, 8.21, 26.85], [0.45, 1.39, 27.57], [-3.85, 4.73, 27.62], [-0.68, 4.72, 26.99], [1.96, 7.6, 50.47], [-5.14, 5.45, 49.84], [-2.68, 8.67, 49.75], [-0.57, 4.64, 50.31], [-1.34, 7.58, 48.2], [1.03, 8.47, 48.24], [-1.48, 5.2, 48.18], [-3.73, 4.45, 48.04], [-0.45, 4.33, 46.2], [-2.34, 8.51, 46.07], [-4.85, 5.22, 46.08], [2.15, 7.76, 46.05], [-3.81, 4.34, 44.15], [-1.45, 5.24, 44.07], [1.07, 8.5, 44.07], [-1.19, 7.75, 43.99], [2.1, 7.63, 42.12], [-4.82, 5.26, 42.04], [-2.3, 8.52, 42.03], [-0.31, 4.5, 41.95], [-1.27, 7.65, 40.08], [1.09, 8.55, 40.0], [-1.41, 5.27, 40.0], [-3.67, 4.53, 39.91], [-0.38, 4.4, 38.05], [-2.27, 8.57, 37.97], [-4.78, 5.29, 37.96], [2.24, 7.81, 37.88], [-3.75, 4.42, 36.01], [-1.38, 5.32, 35.93], [1.13, 8.58, 35.93], [-1.13, 7.84, 35.84], [2.13, 7.72, 33.94], [-4.78, 5.34, 33.91], [-2.24, 8.61, 33.9], [-0.24, 4.58, 33.8], [-1.2, 7.7, 31.97], [1.15, 8.62, 31.77], [-1.35, 5.34, 31.84], [-3.59, 4.6, 31.82], [-0.5, 4.56, 29.78], [-2.36, 8.66, 29.97], [-4.83, 5.5, 30.06], [2.29, 7.91, 29.63], [-2.3, 10.86, 50.47], [-0.89, 2.18, 49.84], [1.57, 5.4, 49.75], [-4.82, 7.91, 50.31], [2.91, 4.31, 48.2], [-3.22, 11.74, 48.24], [-5.73, 8.47, 48.18], [0.53, 1.18, 48.04], [-4.7, 7.6, 46.2], [1.91, 5.25, 46.07], [-0.6, 1.95, 46.08], [-2.1, 11.03, 46.05], [0.44, 1.07, 44.15], [-5.7, 8.51, 44.07], [-3.18, 11.76, 44.07], [3.06, 4.48, 43.99], [-2.15, 10.89, 42.12], [-0.56, 1.99, 42.04], [1.95, 5.25, 42.03], [-4.56, 7.77, 41.95], [2.98, 4.38, 40.08], [-3.16, 11.82, 40.0], [-5.66, 8.54, 40.0], [0.58, 1.26, 39.91], [-4.63, 7.67, 38.05], [1.98, 5.3, 37.97], [-0.52, 2.02, 37.96], [-2.01, 11.08, 37.88], [0.51, 1.15, 36.01], [-5.64, 8.59, 35.93], [-3.12, 11.85, 35.93], [3.12, 4.57, 35.84], [-2.12, 10.98, 33.96], [-0.52, 2.07, 33.9], [2.01, 5.34, 33.91], [-4.5, 7.86, 33.78], [3.03, 4.45, 31.97], [-3.12, 11.88, 31.81], [-5.6, 8.63, 31.81], [0.66, 1.32, 31.8], [-4.74, 7.83, 29.73], [1.86, 5.44, 29.99], [-0.57, 2.21, 30.04], [-1.96, 11.14, 29.7]], "largest_force_eV_per_A": 0.022}, "notes_on_the_results": {"warnings": ["The joined cell has rearranged, moving an atom of I in InI by 3.2 Å, and another search could end elsewhere."]}, "run_times": ["structure search with the learned potential PET-MAD and D3 (144 atoms): 363 s on 16 vCPUs (AMD EPYC).", "r²SCAN+rVV10 potentials and edges of a bulk crystal in our DFT code, 2 runs (4 atoms): 4 to 5 s each on 16 vCPUs (AMD EPYC).", "HSE06 band edges of a bulk crystal in our DFT code, 2 runs (4 atoms): 8 s each on 16 vCPUs (AMD EPYC).", "r²SCAN+rVV10 relaxation of a slab in our DFT code, 3 runs (56 to 144 atoms): 69 to 351 s each on 16 vCPUs (AMD EPYC).", "r²SCAN+rVV10 single point of a slab in our DFT code, 3 runs (56 to 144 atoms): 55 to 246 s each on 16 vCPUs (AMD EPYC)."]}